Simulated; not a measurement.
{"formula": "Au3(AsF6)2F6", "space_group": "P2_1/c", "property": "band gap", "method": {"name": "HSE06, without phonons or spin–orbit coupling, but for the values that name the coupling", "program": "dft", "known_error": "We have no test on such magnets, and in our tests on 44 magnetic insulators of 3d metals HSE06 missed the measured gap by 0.7 eV on average."}, "notes": ["That is with the moments along c, and is only an estimate, since a magnet's band edges may be other states in the two methods.", "Coordinates of k are in the reciprocal axes of the conventional cell.", "The remaining notes are on the crystal's structure and ground state.", "r²SCAN+rVV10 can choose the wrong magnetic order, or give one to a crystal that really has none."], "caution": "The crystal's structure or ground state is in some doubt; see the notes after the results.", "values": {"band_gap_eV": 2.72, "gap_type": "direct", "valence_top_at": "zone-boundary point k = (0, 0.5, 0.5)", "conduction_bottom_at": "zone-boundary point k = (0, 0.5, 0.5)", "least_direct_gap_eV": 2.72, "band_gap_with_spin_orbit_eV": 2.56, "sizes_of_the_largest_moments_within_atomic_spheres_μB": {"Au": 0.61}}, "structure": {"cell": {"a": 8.798, "b": 8.215, "c": 9.839, "beta": 119.98}, "sites": [["Au", "2a", 0, 0, 0], ["Au", "4e", 0.1706, 0.1617, 0.3755], ["As", "4e", 0.3619, 0.6253, 0.2245], ["F", "4e", 0.0996, 0.2184, 0.6901], ["F", "4e", 0.1421, 0.5316, 0.7505], ["F", "4e", 0.1989, 0.1371, 0.9928], ["F", "4e", 0.1863, 0.6263, 0.2576], ["F", "4e", 0.2146, 0.0267, 0.5592], ["F", "4e", 0.2546, 0.7293, 0.5808], ["F", "4e", 0.4439, 0.0419, 0.8415], ["F", "4e", 0.4774, 0.7363, 0.8686], ["F", "4e", 0.486, 0.105, 0.3349]], "relaxed_in": "r²SCAN+rVV10", "starting_structure": "a guess, made by putting other elements into another crystal's structure, and relaxing or resizing it with learned potentials"}, "ground_state": {"method": "r²SCAN+rVV10", "program": "dft", "energy_above_hull_meV_per_atom": 0, "band_gap_eV": 1.21, "band_gap_with_spin_orbit_eV": 1.04, "magnetic_order": "antiferromagnetic"}, "notes_on_the_results": {"notes": ["The gap with spin–orbit coupling is HSE06's, less the 0.16 eV that the coupling takes from the gap in r²SCAN+rVV10 on this structure.", "The remaining notes are on the crystal's structure and ground state.", "The ground state's band edges weren't searched for again with spin–orbit coupling, so its gap with that may be too wide."]}, "run_times": {"this_property": ["HSE06 single point with band energies (46 atoms, 20 k-points, bands at 8 k-points, spin-polarised): 1.9 min on 32 vCPUs (AMD EPYC)."]}}